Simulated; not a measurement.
{"title": "Ordered monolayers of R–NH₂ (R = 1H,1H,2H,2H-perfluorodecyl) on bare α-Al₂O₃(0001)", "method": "Plane-wave PAW DFT in VASP 6.6.1, at 0 K with no vibrations. rev-vdW-DF2 relaxed the structures, and r²SCAN+rVV10, optB88-vdW and BEEF-vdW are single points on those. The three vdW-DFs use VASP's recommended PAW datasets at 500 eV, and r²SCAN+rVV10 harder ones at 600 eV. The single points have real-space projectors, a dipole correction and on a metal a finer mesh of k-points than the relaxations. Smearing is Gaussian, of 0.15 eV on a metal and otherwise 0.03, and energies are extrapolated to none. At each density, rigid molecules with extended chains were packed from random starts, the learned potential PET-MAD-S with D3 relaxed and varied the best of those, and DFT relaxed the lowest few. The free molecule is the lowest of up to four conformers, with its chain extended. A second search on the potential began from the lowest arrangements of the heads and their protons that it had found with ethyl tails.", "known_errors": "This kind of calculation missed our marks against measured monolayers, each of which was compared at its measured density, or else at the one with the lowest energy per molecule. For 33 layers the change of work function was off by 0.5 to 0.6 eV (69 to 87%, by the functional), mostly too negative, which is about as poor as guessing one value. Only 8 of those were measured from a clean face, and there rev-vdW-DF2 was off by 0.4 eV (56%). The tilts of 22 were off by 23° (109%), mostly too large. The thicknesses of 13 were off by 18%, and the densities of 18 by 19%, both mostly too small. The energies are unchecked. A second, harder search of 55 random layers found a packing over 0.1 eV lower for 3 of them, by up to 0.3 eV (16%). It moved their changes of work function, which depend strongly on the packing, by about 0.14 eV (12%) on average, and by up to 1.6 eV. Finer k-points moved 16 layers' energies by at most 0.02 eV (0.3% on average). The layer is a perfect crystal with at most three molecules in its cell, on a flat face. So small a cell can space the heads unevenly, which overstates a layer's crowding. A real layer has disordered chains, domains and pinholes, and may rebuild the face, as thiolates do on Cu, Ag and Au by binding adatoms. The search started from the stated form of the head, with acidic protons free to move, so another form may be lower. No barrier to forming the layer, or to its falling apart, was calculated. The energies leave out the entropy that a gas loses on binding, and any solvent, so they don't by themselves say which density forms. ", "face": {"name": "bare α-Al₂O₃(0001)", "made": "The slab was cut from the bulk crystal, with 4 Al–O₃–Al layers, of which the lowest is held. Its back is bare and relaxed. It keeps the lattice constants of r²SCAN+rVV10, and was relaxed again in each layer's own cell."}, "molecule": {"formula": "C₁₀H₆F₁₇N", "smiles": "NCCC(F)(F)C(F)(F)C(F)(F)C(F)(F)C(F)(F)C(F)(F)C(F)(F)C(F)(F)F", "R": "1H,1H,2H,2H-perfluorodecyl"}, "equation": "R–NH₂ → RNH₂*", "notation": "* marks what is on the face, and a negative energy is downhill from the clean face and the gas. A tilt is from the face's normal, and the thickness runs from the clean face's highest atom to each molecule's highest, both other than H, and is averaged over the cell's molecules. The change of work function is that of the vacuum level over the face, against that under the slab. It leaves out band bending.", "layers": [{"molecules_per_nm²": 3.41, "area_per_molecule_Å²": 29.3, "molecules_in_the_cell": 2, "k_points": "2×4", "energy_of_the_equation_per_molecule_eV": {"rev-vdW-DF2": -2.28, "r²SCAN+rVV10": -2.66, "optB88-vdW": -2.88, "BEEF-vdW": -2.14}, "energy_per_area_in_rev-vdW-DF2_eV_per_nm²": -7.8, "change_of_work_function_eV": {"rev-vdW-DF2": -1.09, "r²SCAN+rVV10": -1.06, "optB88-vdW": -1.09, "BEEF-vdW": -1.08}, "tilt_of_each_tail_degrees": [38, 38], "thickness_Å": 12.8, "gauche_bonds_within_the_cell's_tails": 0, "each_molecule's_bonds_to_the_face_Å": ["N–Al 2.03", "N–Al 2.03"], "packings_relaxed_with_the_potential": 236, "DFT's_other_packings_above_it_eV_per_molecule": [0.03, 0.05]}, {"molecules_per_nm²": 2.56, "area_per_molecule_Å²": 39.1, "molecules_in_the_cell": 1, "k_points": "2×4", "energy_of_the_equation_per_molecule_eV": {"rev-vdW-DF2": -2.41, "r²SCAN+rVV10": -2.78, "optB88-vdW": -3.0, "BEEF-vdW": -2.15}, "energy_per_area_in_rev-vdW-DF2_eV_per_nm²": -6.2, "change_of_work_function_eV": {"rev-vdW-DF2": -2.03, "r²SCAN+rVV10": -2.03, "optB88-vdW": -2.05, "BEEF-vdW": -2.03}, "tilt_of_each_tail_degrees": [52], "thickness_Å": 10.4, "gauche_bonds_within_the_cell's_tails": 1, "each_molecule's_bonds_to_the_face_Å": ["N–Al 2.03"], "packings_relaxed_with_the_potential": 240, "DFT's_other_packings_above_it_eV_per_molecule": [0.02, 0.09]}, {"molecules_per_nm²": 2.04, "area_per_molecule_Å²": 48.9, "molecules_in_the_cell": 2, "k_points": "2×2", "energy_of_the_equation_per_molecule_eV": {"rev-vdW-DF2": -2.58, "r²SCAN+rVV10": -2.87, "optB88-vdW": -3.08, "BEEF-vdW": -2.47}, "energy_per_area_in_rev-vdW-DF2_eV_per_nm²": -5.3, "change_of_work_function_eV": {"rev-vdW-DF2": -0.86, "r²SCAN+rVV10": -0.83, "optB88-vdW": -0.87, "BEEF-vdW": -0.85}, "tilt_of_each_tail_degrees": [64, 57], "thickness_Å": 9.1, "gauche_bonds_within_the_cell's_tails": 0, "each_molecule's_bonds_to_the_face_Å": ["N–Al 1.97", "N–Al 1.98"], "packings_relaxed_with_the_potential": 240, "DFT's_other_packings_above_it_eV_per_molecule": [0.01, 0.07]}], "between_the_densities": {"molecules_per_nm²_with_the_lowest_energy_per_molecule": {"rev-vdW-DF2": 2.04, "r²SCAN+rVV10": 2.04, "optB88-vdW": 2.04, "BEEF-vdW": 2.04}, "one_density_is_within_0.05_eV_of_the_lowest_in_every_method": true, "energy_of_each_added_molecule_eV": {"from 2.04 to 2.56 per nm²": {"rev-vdW-DF2": -1.7, "r²SCAN+rVV10": -2.4, "optB88-vdW": -2.7, "BEEF-vdW": -0.9}, "from 2.56 to 3.41 per nm²": {"rev-vdW-DF2": -1.9, "r²SCAN+rVV10": -2.3, "optB88-vdW": -2.5, "BEEF-vdW": -2.1}}, "note": "An added molecule's energy is a small difference between two layers, which magnifies their errors several times."}, "structure_of_one_layer": {"molecules_per_nm²": 3.41, "cell_Å": [[1.797, 12.447, 0.0], [-4.491, 1.556, 0.0], [0.0, 0.0, 42.0]], "atoms_Å": ["Al -4.49 1.56 1.00 held", "O 1.12 8.37 1.14 held", "O -0.62 3.01 1.14 held", "O -3.19 2.62 1.14 held", "Al -3.59 4.15 2.00 held", "Al -1.80 2.07 2.30", "O -3.87 5.59 3.30", "O -0.21 1.62 3.30", "O -2.17 3.67 3.32", "Al -4.51 1.54 4.20", "Al -3.58 4.14 4.56", "O -0.55 3.18 5.58", "O -3.37 2.58 5.55", "O -3.19 9.84 5.51", "Al -1.81 2.04 6.55", "Al -0.03 -0.04 6.80", "O -2.03 3.56 7.67", "O -0.28 8.89 7.75", "O -2.18 10.86 7.74", "Al -3.61 4.16 7.36", "Al -0.90 4.67 1.00 held", "O -1.57 0.59 1.14 held", "O -1.52 7.68 1.14 held", "O 0.40 5.74 1.14 held", "Al 0.00 7.26 2.00 held", "Al -2.69 6.75 2.30", "O -0.29 8.71 3.30", "O -1.13 6.28 3.30", "O -3.10 8.34 3.30", "Al -0.87 4.68 4.21", "Al 0.01 7.28 4.64", "O -1.52 7.89 5.49", "O 0.20 5.62 5.49", "O 0.41 12.93 5.49", "Al -2.69 6.80 6.51", "Al -0.90 4.70 6.83", "O -2.93 8.26 7.62", "O -2.99 1.10 7.63", "O -0.41 1.50 7.70", "Al 0.00 7.24 8.12", "Al -1.80 9.34 1.00 held", "O -2.47 5.26 1.14 held", "O -2.42 12.34 1.14 held", "O -0.50 10.40 1.14 held", "Al -0.90 11.93 2.00 held", "Al 0.90 9.85 2.31", "O -1.19 13.40 3.30", "O -2.01 10.96 3.30", "O 0.49 11.45 3.29", "Al -1.80 9.34 4.21", "Al -0.91 11.92 4.65", "O -2.43 12.56 5.50", "O -0.67 10.30 5.53", "O -2.34 5.12 5.56", "Al 0.90 9.84 6.55", "Al -1.78 9.35 6.81", "O 0.66 11.32 7.69", "O -3.87 5.83 7.72", "O -1.31 6.23 7.65", "Al -0.89 11.93 8.13", "N -4.28 7.89 9.93", "C -2.92 7.94 10.52", "C -2.54 9.33 11.02", "C -3.09 9.59 12.41", "F -2.69 8.61 13.27", "F -4.48 9.57 12.39", "C -2.66 10.96 13.03", "F -1.30 11.07 12.89", "F -3.22 11.96 12.27", "C -3.02 11.17 14.54", "F -4.37 11.02 14.68", "F -2.40 10.21 15.28", "C -2.60 12.57 15.13", "F -1.25 12.69 14.98", "F -3.23 13.54 14.41", "C -2.94 12.75 16.66", "F -2.28 11.79 17.36", "F -4.28 12.58 16.83", "C -2.55 14.15 17.25", "F -3.21 15.12 16.55", "F -1.21 14.34 17.10", "C -2.89 14.33 18.78", "F -4.25 14.32 18.92", "F -2.38 13.29 19.50", "C -2.35 15.65 19.41", "F -2.74 16.73 18.69", "F -2.84 15.76 20.66", "F -1.00 15.64 19.47", "H -5.01 7.97 10.65", "H -4.39 6.95 9.50", "H -2.26 7.67 9.69", "H -2.82 7.19 11.33", "H -1.44 9.40 11.07", "H -2.89 10.11 10.31", "N -0.46 12.36 10.06", "C -0.54 13.82 10.35", "C -0.08 14.12 11.78", "C -0.11 15.60 12.11", "F -1.32 16.16 11.73", "F 0.88 16.29 11.43", "C 0.08 15.85 13.64", "F -1.02 15.34 14.27", "F 1.17 15.13 14.03", "C 0.28 17.32 14.10", "F 1.54 17.72 13.76", "F -0.61 18.13 13.45", "C 0.07 17.50 15.66", "F -1.28 17.49 15.90", "F 0.63 16.44 16.30", "C 0.66 18.82 16.25", "F 0.14 19.87 15.55", "F 2.02 18.81 16.08", "C 0.38 19.03 17.79", "F 0.93 17.98 18.47", "F -0.97 19.03 18.01", "C 0.95 20.36 18.37", "F 2.30 20.41 18.16", "F 0.37 21.41 17.73", "C 0.72 20.57 19.91", "F 1.26 19.57 20.63", "F 1.30 21.74 20.26", "F -0.60 20.64 20.19", "H -0.92 11.82 10.79", "H 0.53 12.06 10.06", "H -1.57 14.15 10.18", "H 0.08 14.34 9.60", "H -0.73 13.61 12.51", "H 0.95 13.76 11.95"]}, "run_times": ["rev-vdW-DF2 relaxation of a molecule in VASP, with the learned potential PET-MAD-S choosing the steps, 2 runs (34 atoms): 573 to 950 s each on 32 vCPUs (AMD EPYC, Intel Xeon).", "single points of a molecule in VASP, in rev-vdW-DF2, optB88-vdW, BEEF-vdW (34 atoms): 1,063 s on 32 vCPUs (AMD EPYC).", "single points of a molecule in VASP, in r²SCAN+rVV10 (34 atoms): 461 s on 32 vCPUs (AMD EPYC).", "search over packings with the learned potential PET-MAD-S and D3, 12 runs (80 to 168 atoms): 302 to 1,664 s each on 32 vCPUs (AMD EPYC, Intel Xeon).", "rev-vdW-DF2 relaxation in VASP, with the learned potential PET-MAD-S choosing the steps, 13 runs (60 to 168 atoms): 703 to 3,578 s each on 32 vCPUs (AMD EPYC).", "single points in VASP, in rev-vdW-DF2, optB88-vdW, BEEF-vdW, 5 runs (60 to 168 atoms): 778 to 1,902 s each on 32 vCPUs (AMD EPYC).", "single points in VASP, in r²SCAN+rVV10, 6 runs (40 to 168 atoms): 715 to 3,134 s each on 32 vCPUs (AMD EPYC, Intel Xeon).", "single points in VASP, in rev-vdW-DF2, with spin, 3 runs (74 to 168 atoms): 621 to 1,464 s each on 32 vCPUs (AMD EPYC).", "search over packings with the learned potential PET-MAD-S and D3, 6 runs (50 to 74 atoms): 150 to 798 s each on 16 vCPUs (AMD EPYC, Intel Xeon).", "rev-vdW-DF2 relaxation in VASP, with the learned potential PET-MAD-S choosing the steps, 2 runs (40 atoms): 694 to 859 s each on 16 vCPUs (AMD EPYC).", "single points in VASP, in rev-vdW-DF2, optB88-vdW, BEEF-vdW (40 atoms): 728 s on 16 vCPUs (AMD EPYC)."]}